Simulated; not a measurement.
{"formula": "Ca3PdZn8", "space_group": "R-3m", "property": "plasma frequency and Fermi velocity", "method": {"name": "r²SCAN", "program": "The DFT code and BoltzTraP2 26.3.1", "known_error": "In our tests on 28 metals, its plasma frequencies missed the measured ones by 13% in the median and were mostly too high, most of all in the magnets Fe and FeSn, at 1.7 and 2.6 times the measured."}, "notes": ["BoltzTraP2 interpolated the bands from 1794 irreducible k-points. The sums over the Fermi surface are at 300 K, without spin–orbit coupling. The plasma frequency is Drude's, unscreened. All electrons are taken to have one mean free path λ, which isn't calculated. Correlations that make electrons heavier are left out."], "values": {"plasma_frequency_eV": 4.45, "rms_fermi_velocity_1e5_m_per_s": 5.67, "resistivity_times_mean_free_path_1e-16_ohm_m2": 15.6, "lowest_plasma_frequency_eV": 4.05, "highest_plasma_frequency_eV": 4.64, "resistivity_times_mean_free_path_along_best_axis_1e-16_ohm_m2": 14.8, "resistivity_times_mean_free_path_along_worst_axis_1e-16_ohm_m2": 17.4}, "structure": {"cell": {"a": 5.386, "c": 25.965}, "sites": [["Ca", "3a", 0, 0, 0], ["Ca", "6c", 0, 0, 0.1439], ["Pd", "3b", 0, 0, 0.5], ["Zn", "6c", 0, 0, 0.3328], ["Zn", "18h", 0.166, 0.834, 0.415]], "relaxed_in": "r²SCAN", "starting_structure": "a guess, made by putting other elements into another crystal's structure, and relaxing or resizing it with learned potentials"}, "ground_state": {"method": "r²SCAN", "program": "dft", "energy_above_hull_meV_per_atom": 3, "magnetic_order": "none"}, "notes_on_the_results": {"notes": ["The plasma frequency is 4.64 eV in the ab plane and 4.05 along c, with a root mean square of 4.45. On their own k-mesh, these sums have 0.43 states per eV and atom at the Fermi level.", "The resistivity times λ is 14.8 × 10⁻¹⁶ Ω m² in the ab plane and 17.4 along c, with a harmonic mean of 15.6."]}, "run_times": {"this_property": ["r²SCAN single point with band energies (12 atoms, 242 k-points, bands at 48 k-points): 21 s on 4 vCPUs (AMD EPYC).", "r²SCAN single point with band energies, 8 runs (12 atoms, 242 k-points): from 14 s (bands at 132 k-points) to 56 s (bands at 1,794 k-points) on 16 vCPUs (AMD EPYC), summing to 4.2 min.", "BoltzTraP2, band interpolation and Boltzmann transport, 5 runs (12 atoms, 6 bands): from 5 s (48 irreducible k-points) to 23 s (1,794 irreducible k-points) on 4 vCPUs (AMD EPYC), summing to 51 s.", "Together these used 73 vCPU-minutes."]}}